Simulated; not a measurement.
{"series": "Ru clusters on Ta(110)", "what_changes": "the number of atoms", "about": "These values are gathered from the members' own records, and the series may have further members that aren't given here. A pair of members is compared in the methods that have both. The methods disagree on it if two put it in opposite orders, each by more than any stated margin, and it's otherwise too close to tell if one is within that margin. Signs are counted likewise. A percentage is null where the mean size is within the margin. Agreement between methods doesn't show that they're right.", "quantities": [{"quantity": "binding of the last atom, against a lone adatom, in eV", "methods_and_checks": ["Slab DFT in our DFT code, on the lowest flat and heaped clusters that a search with learned potentials and DFT found. Each semilocal method relaxed those, and any hybrid's or VASP's values are single points. A positive binding is a gain. One that breaks or much stretches a bond of the slab counts as reacted, and is used only where no other was found, or where most clusters react. A cluster is heaped if an atom sits on top of others, or stands over 1.2 Å above one and clearly further from the slab, so an upright one counts. Any other is called flat, and can be tilted, puckered or even three-dimensional. Either may be a saddle. This method missed our own marks against measurements. In r²SCAN+rVV10, dimers' binding on metals had a median error of 47% (0.09 eV; always guessing the measured median gives 34%), too strong in 6 of 14, with the right sign in 10 of 11 changes over 0.1 eV. Lone atoms' binding, nearly all on metals, had a median error of 26% (0.53 eV; always guessing the measured median gives 15%), too strong in 21 of 26, with the right sign in 48 of 62 changes over 0.1 eV. Whether the flat cluster of six is the lower gave the observed wetting in 50 of 59 pairs, and wrongly said 'wets' in 9 and 'does not wet' in 0, while guessing that metals alone are wetted gets 50. No nitride, silica or passivated face was among these. The search can miss a form's lowest cluster, and the slab, its mesh or a sheet's cell can be too small. A search of twice the effort from another seed, on 25 random pairs whose surface mostly stays intact, ended over 0.1 eV lower for 8 of 129 structures and as much higher for 1 (by at most 1.2 eV, or 11% of that one's binding against free atoms). It found 6 forms that the first hadn't, and missed 3. With a denser mesh (and a metal one layer thicker) or a wider sheet, the binding per atom of 12 clusters of four against free atoms moved by at most 0.09 eV (2%). Heaped less flat moved by at most 0.11 eV (10% of its mean size), but for one case whose new search missed the lowest heap, by 2.0 eV."], "members": [{"member": "2 atoms", "r²SCAN+rVV10": -0.26, "RPBE": -0.28, "PBEsol": -0.2}, {"member": "3 atoms", "r²SCAN+rVV10": -0.14, "RPBE": -0.17, "PBEsol": -0.02}, {"member": "4 atoms", "r²SCAN+rVV10": -0.07, "RPBE": -0.12, "PBEsol": 0.02}, {"member": "5 atoms", "r²SCAN+rVV10": -0.16, "RPBE": -0.23, "PBEsol": -0.07}, {"member": "6 atoms", "r²SCAN+rVV10": -0.17, "RPBE": -0.13, "PBEsol": -0.05}], "agreement": {"margin": 0.05, "all methods": {"on_each_member's_sign": {"agree": 2, "disagree": 0, "too_close_to_tell": 3}, "on_each_pair's_order": {"agree": 4, "disagree": 0, "too_close_to_tell": 6}}, "RPBE against r²SCAN+rVV10": {"on_each_member's_sign": {"agree": 5, "disagree": 0}, "on_each_pair's_order": {"agree": 4, "disagree": 0, "too_close_to_tell": 6}, "mean_difference": -0.026, "mean_absolute_difference_as_percent_of_the_mean_size": 26.2, "mean_absolute_difference_in_changes_between_members_as_percent_of_their_mean_size": 61.0}, "PBEsol against r²SCAN+rVV10": {"on_each_member's_sign": {"agree": 2, "disagree": 0, "too_close_to_tell": 3}, "on_each_pair's_order": {"agree": 6, "disagree": 0, "too_close_to_tell": 4}, "mean_difference": 0.096, "mean_absolute_difference_as_percent_of_the_mean_size": 60.0, "mean_absolute_difference_in_changes_between_members_as_percent_of_their_mean_size": 36.6}}}, {"quantity": "energy per atom over the bulk metal, in eV", "methods_and_checks": ["Slab DFT in our DFT code, on the lowest flat and heaped clusters that a search with learned potentials and DFT found. Each semilocal method relaxed those, and any hybrid's or VASP's values are single points. A positive binding is a gain. One that breaks or much stretches a bond of the slab counts as reacted, and is used only where no other was found, or where most clusters react. A cluster is heaped if an atom sits on top of others, or stands over 1.2 Å above one and clearly further from the slab, so an upright one counts. Any other is called flat, and can be tilted, puckered or even three-dimensional. Either may be a saddle. This method missed our own marks against measurements. In r²SCAN+rVV10, dimers' binding on metals had a median error of 47% (0.09 eV; always guessing the measured median gives 34%), too strong in 6 of 14, with the right sign in 10 of 11 changes over 0.1 eV. Lone atoms' binding, nearly all on metals, had a median error of 26% (0.53 eV; always guessing the measured median gives 15%), too strong in 21 of 26, with the right sign in 48 of 62 changes over 0.1 eV. Whether the flat cluster of six is the lower gave the observed wetting in 50 of 59 pairs, and wrongly said 'wets' in 9 and 'does not wet' in 0, while guessing that metals alone are wetted gets 50. No nitride, silica or passivated face was among these. The search can miss a form's lowest cluster, and the slab, its mesh or a sheet's cell can be too small. A search of twice the effort from another seed, on 25 random pairs whose surface mostly stays intact, ended over 0.1 eV lower for 8 of 129 structures and as much higher for 1 (by at most 1.2 eV, or 11% of that one's binding against free atoms). It found 6 forms that the first hadn't, and missed 3. With a denser mesh (and a metal one layer thicker) or a wider sheet, the binding per atom of 12 clusters of four against free atoms moved by at most 0.09 eV (2%). Heaped less flat moved by at most 0.11 eV (10% of its mean size), but for one case whose new search missed the lowest heap, by 2.0 eV."], "members": [{"member": "2 atoms", "r²SCAN+rVV10": -0.11, "RPBE": -0.29, "PBEsol": 0.14}, {"member": "3 atoms", "r²SCAN+rVV10": -0.1, "RPBE": -0.28, "PBEsol": 0.11}, {"member": "4 atoms", "r²SCAN+rVV10": -0.12, "RPBE": -0.29, "PBEsol": 0.09}, {"member": "5 atoms", "r²SCAN+rVV10": -0.11, "RPBE": -0.27, "PBEsol": 0.09}, {"member": "6 atoms", "r²SCAN+rVV10": -0.11, "RPBE": -0.28, "PBEsol": 0.09}], "agreement": {"margin": 0.04, "all methods": {"on_each_member's_sign": {"agree": 0, "disagree": 5}, "on_each_pair's_order": {"agree": 0, "disagree": 0, "too_close_to_tell": 10}}, "RPBE against r²SCAN+rVV10": {"on_each_member's_sign": {"agree": 5, "disagree": 0}, "on_each_pair's_order": {"agree": 0, "disagree": 0, "too_close_to_tell": 10}, "mean_difference": -0.172, "mean_absolute_difference_as_percent_of_the_mean_size": 156.4, "mean_absolute_difference_in_changes_between_members_as_percent_of_their_mean_size": null}, "PBEsol against r²SCAN+rVV10": {"on_each_member's_sign": {"agree": 0, "disagree": 5}, "on_each_pair's_order": {"agree": 0, "disagree": 0, "too_close_to_tell": 10}, "mean_difference": 0.214, "mean_absolute_difference_as_percent_of_the_mean_size": 194.5, "mean_absolute_difference_in_changes_between_members_as_percent_of_their_mean_size": null}}}, {"quantity": "heaped less flat, for the whole cluster (positive if flat is lower), in eV", "methods_and_checks": ["Slab DFT in our DFT code, on the lowest flat and heaped clusters that a search with learned potentials and DFT found. Each semilocal method relaxed those, and any hybrid's or VASP's values are single points. A positive binding is a gain. One that breaks or much stretches a bond of the slab counts as reacted, and is used only where no other was found, or where most clusters react. A cluster is heaped if an atom sits on top of others, or stands over 1.2 Å above one and clearly further from the slab, so an upright one counts. Any other is called flat, and can be tilted, puckered or even three-dimensional. Either may be a saddle. This method missed our own marks against measurements. In r²SCAN+rVV10, dimers' binding on metals had a median error of 47% (0.09 eV; always guessing the measured median gives 34%), too strong in 6 of 14, with the right sign in 10 of 11 changes over 0.1 eV. Lone atoms' binding, nearly all on metals, had a median error of 26% (0.53 eV; always guessing the measured median gives 15%), too strong in 21 of 26, with the right sign in 48 of 62 changes over 0.1 eV. Whether the flat cluster of six is the lower gave the observed wetting in 50 of 59 pairs, and wrongly said 'wets' in 9 and 'does not wet' in 0, while guessing that metals alone are wetted gets 50. No nitride, silica or passivated face was among these. The search can miss a form's lowest cluster, and the slab, its mesh or a sheet's cell can be too small. A search of twice the effort from another seed, on 25 random pairs whose surface mostly stays intact, ended over 0.1 eV lower for 8 of 129 structures and as much higher for 1 (by at most 1.2 eV, or 11% of that one's binding against free atoms). It found 6 forms that the first hadn't, and missed 3. With a denser mesh (and a metal one layer thicker) or a wider sheet, the binding per atom of 12 clusters of four against free atoms moved by at most 0.09 eV (2%). Heaped less flat moved by at most 0.11 eV (10% of its mean size), but for one case whose new search missed the lowest heap, by 2.0 eV."], "members": [{"member": "5 atoms", "r²SCAN+rVV10": 3.01, "RPBE": 3.04, "PBEsol": 2.86}, {"member": "6 atoms", "r²SCAN+rVV10": 2.73, "RPBE": 2.81, "PBEsol": 2.58}], "agreement": {"margin": 0.05, "all methods": {"on_each_member's_sign": {"agree": 2, "disagree": 0}, "on_each_pair's_order": {"agree": 1, "disagree": 0}}, "RPBE against r²SCAN+rVV10": {"on_each_member's_sign": {"agree": 2, "disagree": 0}, "on_each_pair's_order": {"agree": 1, "disagree": 0}, "mean_difference": 0.055, "mean_absolute_difference_as_percent_of_the_mean_size": 1.9, "mean_absolute_difference_in_changes_between_members_as_percent_of_their_mean_size": 17.9}, "PBEsol against r²SCAN+rVV10": {"on_each_member's_sign": {"agree": 2, "disagree": 0}, "on_each_pair's_order": {"agree": 1, "disagree": 0}, "mean_difference": -0.15, "mean_absolute_difference_as_percent_of_the_mean_size": 5.2, "mean_absolute_difference_in_changes_between_members_as_percent_of_their_mean_size": 0.0}}}]}